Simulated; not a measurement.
{"title": "Diffusion of Al through TiN, as an interstitial", "series": ["Al in conducting nitrides, between the sites", "Guests in TiN, between the sites"], "method": "Plane-wave PAW DFT in our DFT code, in a neutral periodic cell of the ideal crystal, of fixed size, at 0 K, with no zero-point energy or spin–orbit coupling. The learned potential PET-OMat-S 1.0 proposed starting structures, and gives none of the values. r²SCAN relaxed them with quicker settings: a 2×2×2 k-mesh, a smearing of 0.2 eV, coarser grids, larger cores for a host's late metals, and plane waves that fade out around 390 eV. r²SCAN's energies are single points at those structures, on a 6×6×6 mesh (interpolated from a coarser one) with that cutoff at 510 eV and a search for lower electronic and magnetic states, and are extrapolated from a smearing of 0.1 eV to none. PBEsol, RPBE and optB86b-vdW gave single points on the coarse mesh, with spin only where r²SCAN has moments and with those structures stretched to each one's own lattice, and take r²SCAN's correction for the mesh. HSE06 did likewise at r²SCAN's lattice, for r²SCAN's lowest form and highest saddle alone, though a hybrid on so coarse a mesh is unreliable in a conductor.", "search": "The potential found 9 forms and tried 21 paths between them. r²SCAN then made 12 relaxations, screened the saddles that could matter by single points, and made 1 climbing-image elastic band, from bent starts. No saddle's vibrations were calculated. The search lets the guest push out a host atom that stays near, but adds no other defect to the ideal crystal. This is diffusion through the perfect lattice, while in a real film grain boundaries are often much faster.", "definitions": "The migration barrier is the highest saddle of the lowest path found on which the guest can travel without end, over the defect's lowest form. The highest saddle over the guest's own element is the solution energy plus the barrier. The guest comes from face-centred cubic Al. A relaxation volume is by how much the defect would swell a free crystal, and directions are on the conventional cell's three axes.", "known_errors": "Interstitials' barriers in compounds haven't been checked against measurements. In tests, a final mesh 1.6 times as dense moved 9 barriers by 0.01 eV on average (0.4% of their size, and 0.03 eV at most), and 21 vacancies' formation energies by 0.03 eV on average (1.4% of their size, and 0.13 eV at most). Cells of twice the size moved 14 barriers by 0.09 eV on average (3.0% of their size, and 0.39 eV at most), and 12 vacancies' formation energies by 0.07 eV on average (2.3% of their size, and 0.29 eV at most). VASP in our DFT code's place moved 7 barriers by 0.01 eV on average (0.3% of their size, and 0.02 eV at most), and 4 vacancies' formation energies by 0.01 eV on average (0.3% of their size, and 0.02 eV at most). The search can miss a lower path or form. Of 53 routes that a test searched again, twice as hard and with other potentials, 4 ended with a saddle or a resting form over 0.1 eV lower, and 2 with one that much higher, by up to 23% of the barrier. ", "host": {"name": "TiN", "structure": "rock salt", "space_group": "Fm-3m (225)", "r²SCAN lattice constants, Å": [4.232, 4.232, 4.232], "r²SCAN bulk modulus, GPa": 296, "supercell": "128 sites, at least 11.97 Å from their images", "formation energy, eV per atom": {"r²SCAN": -1.95, "PBEsol": -1.93, "RPBE": -1.52, "optB86b-vdW": -1.94}, "r²SCAN mean Bader charges, e": {"Ti": 1.83, "N": -1.83}, "r²SCAN chemical potentials, in eV from the pure elements'": {"Ti-rich (where N vacancies cost nothing)": {"Ti": -0.89, "N": -3.01}, "N-rich (where Ti vacancies cost nothing)": {"Ti": -3.11, "N": -0.8}}}, "values": {"migration barrier, eV": {"r²SCAN": 1.89, "PBEsol": 1.89, "RPBE": 1.75, "optB86b-vdW": 1.85, "HSE06": 1.75}, "solution energy, eV": {"r²SCAN": 8.18, "PBEsol": 8.15, "RPBE": 7.68, "optB86b-vdW": 7.88}, "highest saddle over the guest's own element, eV": {"r²SCAN": 10.07, "PBEsol": 10.04, "RPBE": 9.43, "optB86b-vdW": 9.73}, "directions": "That barrier is for travel in all three dimensions.", "agreement": "r²SCAN, PBEsol, RPBE and optB86b-vdW put the migration barrier from 1.75 to 1.89 eV, a spread of 7% of r²SCAN's value."}, "rates": {"about": "Each is log₁₀ of a rate in s⁻¹, as ν exp(−E/kT) with that functional's energy. ν is 8.8 THz, the frequency in a sine-shaped well of the limiting hop's r²SCAN height, length and mass. That leaves out the entropy and the number of equivalent hops, which can add two or more decades, and an error of 0.1 eV is 0.75 decades at 400 °C.", "one interstitial's passages over the highest saddle": {"100 °C": {"r²SCAN": -12.6, "PBEsol": -12.6, "RPBE": -10.7, "optB86b-vdW": -12.0}, "400 °C": {"r²SCAN": -1.2, "PBEsol": -1.2, "RPBE": -0.1, "optB86b-vdW": -0.9}, "800 °C": {"r²SCAN": 4.0, "PBEsol": 4.1, "RPBE": 4.7, "optB86b-vdW": 4.3}}}, "the lowest form, in r²SCAN": {"form": "The guest lies off the sites, 1.83 Å from the nearest.", "guest's nearest atoms' distances, Å": {"N": [1.8, 1.8, 1.8, 1.8], "Ti": [2.27, 2.27, 2.27, 2.27]}, "guest's Bader charge, e": 2.43, "guest's Bader volume, Å³": 2.9, "guest's moment, μB": 0.0, "relaxation volume, Å³": 18.6, "atoms around the guest (x y z from it, Å)": "N -1.04 1.04 1.04; N 1.04 1.04 -1.04; N 1.04 -1.04 1.04; N -1.04 -1.04 -1.04; Ti -1.31 1.31 -1.31; Ti 1.31 -1.31 -1.31; Ti -1.31 -1.31 1.31; Ti 1.31 1.31 1.31"}, "the highest saddle, in r²SCAN": {"on a hop in which": "the guest moves 2.12 Å", "guest's nearest atoms' distances, Å": {"N": [1.75, 1.75, 1.96, 2.24], "Ti": [2.11]}, "guest's Bader charge, e": 2.39, "guest's Bader volume, Å³": 3.4, "guest's moment, μB": 0.0, "relaxation volume, Å³": 20.5, "atoms around the guest (x y z from it, Å)": "N -0.13 0.70 1.60; N -0.14 -1.60 -0.70; N 1.68 0.70 -0.71; Ti -0.19 1.49 -1.49; N -2.01 0.71 -0.71; Ti -0.16 -1.66 1.66; Ti 2.05 -1.50 -0.74; Ti 2.05 0.74 1.51; N 1.95 -1.42 1.42; Ti -2.29 0.72 1.46; Ti -2.30 -1.46 -0.72; N -2.24 -1.43 1.43; N -0.14 3.13 -0.63; N -0.14 0.63 -3.13; Ti -0.14 2.89 1.47; Ti -0.14 -1.47 -2.89"}, "path": {"about": "Energies here are r²SCAN's with the quicker settings, over form A, which is the lowest with the final ones. These hops can be repeated without end, and each round advances the guest by 2.12 Å along [1 0 0] on average.", "forms": {"A": {"energy, eV": 0.0, "form": "The guest lies off the sites, 1.83 Å from the nearest."}}, "hops": [{"from": "A", "to": "A", "in which": "the guest moves 2.12 Å", "top, eV": 1.95}]}, "run_times": ["r²SCAN relaxation of the perfect supercell, in our DFT code (128 atoms): 56 s on 16 vCPUs (AMD EPYC).", "r²SCAN single points at the full cutoff, on the fine mesh with a search for lower electronic states, and on the coarse mesh, in our DFT code, 3 runs (128 to 129 atoms): 344 to 543 s each on 32 vCPUs (AMD EPYC, Intel Xeon).", "single points in PBEsol, RPBE, optB86b-vdW, in our DFT code, 2 runs (128 to 129 atoms): 128 to 410 s each on 8 vCPUs (AMD EPYC).", "relaxations of a reference crystal or molecule in each functional, in our DFT code, 8 runs (2 to 4 atoms): 4 to 13 s each on 8 vCPUs (AMD EPYC).", "a search for forms and paths with the learned potential PET-OMat-S 1.0, which only proposes structures (129 atoms): 540 s on 8 vCPUs (AMD EPYC).", "a stretch of the search for the lowest path, which is many r²SCAN relaxations and elastic bands, in our DFT code (129 atoms): 1,223 s on 16 vCPUs (AMD EPYC).", "single points in HSE06, in our DFT code (129 atoms): 51 s on one H200."]}